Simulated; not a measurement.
{"material": "P4/mcc TaTe₄(100) on I-4 BPO₄(100)", "family": "metals on semiconductors and insulators", "design": {"substrate": "BPO4", "film": "TaTe4", "fit": 1}, "method": "One abrupt interface between two stoichiometric slabs in vacuum, at 0 K, with the film strained to the substrate. Indices are on the axes of each space group's standard setting. Each crystal was relaxed beforehand in r²SCAN+rVV10 in VASP. The learned potential PET-MAD ranked its faces and endings, and with D3 chose the arrangement, and but for magnetic metals and some other magnets set the film's thinning and inner displacements and each slab's far face, which DFT holds as they are. r²SCAN+rVV10 in our DFT code (PAW, 480 eV, dipole correction) relaxed up to 6 Å on each side of the interface, and the same atoms of each slab alone, for up to three pairs of endings. The values are those of the pair with the highest work of separation less the cost of its two cuts, which is the potential's less what the bare slabs gain in DFT. Band edges are those of the unstrained bulk crystals in HSE06, plus any spin–orbit shift from r²SCAN in VASP, lined up by the atoms' potentials in each slab's middle, and followed to the interface along any field there.", "check_against_measurements": {"summary": "The barriers were compared with published measurements on 249 pairs, whatever face was measured and with a pair's two barriers related by its measured gap, and were 0.45 eV off for electrons and 0.53 for holes (root mean square), with the largest misses on wide gaps. Their differences between two substrates under one metal beat predicting none, though for electrons only narrowly without the gaps of over 5 eV, but those between two metals on one substrate didn't: they were 0.44 eV off against 0.38, though 70% of those measured at 0.2 eV or more had the right sign. The works were compared with those of 62 pairs, mostly from liquid drops on ceramics or glass and then raised by 28% (the median by which the solid metals' calculated surface energies exceed their liquids' measured surface tensions), and were 0.76 J/m² too high on average, most of all on nitrides, SiC and diamond, and their differences were worse than predicting none (1.04 against 0.54 J/m²). The dipole is unchecked. Where two metals' barriers were calculated to differ by 0.65 eV or more, the measured difference was typically a third of that, so a ranking of metals is the calculation's, and may not hold in real contacts. The 25 electron barriers that were calculated at 0.6 eV or less, with 1.5 eV or more for holes, were 0.5 eV too low on average. About a fifth of the library was added after this comparison: most of its magnets, ordered alloys and semimetals, every crystal of over 24 atoms, and those with Pr, Nd or a noble gas. Eleven electron barriers with those metals, seven of them Cr's, were then 0.77 eV off, or 0.43 without Cr on BN, which was 2.2 eV too low. Three more were stopped unfinished.", "properties": {"electron barrier": {"bar": "missed, with an error in a change of substrate of 0.63 eV, against a bar of 0.40 and 1.31 for predicting no change", "least_change_taken_as_resolved": "0.65 eV"}, "hole barrier": {"bar": "missed, with an error in a change of substrate of 0.80 eV, against a bar of 0.40 and 1.71 for predicting no change", "least_change_taken_as_resolved": "0.8 eV"}}, "failed": {"a barrier's change between two metals on one substrate": "an error of 0.44 eV, against a bar of 0.40 and 0.38 for predicting no change", "work of separation": "an error in a change of 1.04 J/m², against a bar of 0.45 and 0.54 for predicting no change"}}, "known_limit": "Against measurements of liquid metals on crystals with a gap, this method's works of separation did worse than predicting no change. They are those of ideal, clean faces, and can be many times the measured ones, above all on diamond, SiC and nitrides. Our DFT code often warns that a k-mesh, which is shifted off Γ, lacks the crystal's symmetry. For 107 bulk crystals with that warning, the HSE06 gaps were within 0.1 eV of VASP's. Its effect on the slabs is untested.", "warnings": ["Nothing tests how far the two crystals would react in time, or whether this interface could be grown. Other faces, endings or oxygen contents can give very different values."], "caution": "Some of these results are doubtful; see the notes after them.", "substrate": {"formula": "BPO4", "space_group": "I-4", "lattice_lengths_A": [4.308, 4.308, 6.648], "face": "(100)", "cells_in_the_ending": 1, "outer_planes_before_relaxing": "O, O at 0.5 Å, BP at 1.1 Å, O at 1.7 Å (the cut goes through a plane of O₂, and leaves it partly filled, with O)", "on_the_relaxed_bare_face": "each element's outermost atom lies at a depth of 0.0 Å for O, 1.0 Å for P and 1.5 Å for B", "hse06_gap_eV": 9.64, "r2scan_rvv10_gap_without_spin_orbit_coupling_eV": 8.28, "spin_orbit_coupling_included": false, "bare_ionisation_energy_eV": 11.68, "bare_electron_affinity_eV": 2.04}, "film": {"formula": "TaTe4", "space_group": "P4/mcc", "lattice_lengths_A": [6.552, 6.552, 6.866], "face": "(100)", "cells_in_the_ending": 1, "outer_planes_before_relaxing": "Te₂, Te₂ at 1.2 Å, Ta₂ at 2.1 Å", "on_the_relaxed_bare_face": "each element's outermost atom lies at a depth of 0.0 Å for Te and 2.2 Å for Ta", "note": "The lattice lengths are the unstrained crystal's, and the bare levels the strained film's.", "bare_work_function_eV": 4.86}, "fit": "2 cells of TaTe₄(100) on 3 of BPO₄(100), with [001] along [001], in 85.9 Å² and 202 atoms; the film is strained by −1.4% and −3.2% in the plane and +0.4% along its normal", "values": {"electron_barrier_eV": 2.44, "hole_barrier_eV": 7.2, "work_of_separation_J_per_m2": 0.1, "shortest_distance_across_A": 2.94, "interface_dipole_eV": 0.38}, "standard_errors": {}, "definitions": {"electron_barrier_eV": "The substrate's conduction edge less the Fermi level.", "hole_barrier_eV": "The Fermi level less the substrate's valence edge.", "work_of_separation_J_per_m2": "The energy to part the interface into two relaxed slabs, with the film still strained.", "shortest_distance_across_A": "The shortest distance between an atom of the substrate and one of the film.", "interface_dipole_eV": "How far joining raises the film's levels against the substrate's, from where a common vacuum level puts them."}, "search": ["the learned potential PET-MAD, with D3's dispersion, relaxed 32 placings, and has a work of separation of 0.35 J/m² for this one", "BPO₄ ends, before relaxing and in one cell of its face, in O, O at 0.5 Å, BP at 1.1 Å, O at 1.7 Å (the cut goes through a plane of O₂, and leaves it partly filled, with O)", "TaTe₄ ends, before relaxing and in one cell of its face, in Te₂, Te₂ at 1.2 Å, Ta₂ at 2.1 Å"], "other_endings": [], "bonding": "shortest distance across 2.94 Å (Te–O, the film's atom first); contacts within 1.17 times their covalent radii and 0.7 Å of both atoms' shortest: none", "structure": {"cell_A": [[0.0, 6.648, 0.0], [-12.925, 0.0, 0.0], [0.0, 0.0, 46.08]], "symbols": "O O B P O O O O B P O O O O B P O O O O B P O O O O B P O O O O B P O O O O B P O O O O B P O O O O B P O O O O B P O O O O B P O O O O B P O O O O B P O O O O B P O O O O B P O O O O B P O O O O B P O O O O B P O O O O B P O O O O B P O O O O B P O O O O B P O O O O B P O O O O B P O O O O B P O O O O B P O O O O B P O O Te Te Te Te Ta Ta Te Te Te Te Te Te Te Te Ta Ta Te Te Te Te Te Te Te Te Ta Ta Te Te Te Te Te Te Te Te Ta Ta Te Te Te Te", "substrate_atoms": 162, "positions_from_the_learned_potential_A": [[-5.85, 2.58, 6.69], [-7.69, 0.88, 7.29], [-8.53, 0.28, 8.18], [-6.46, 1.77, 7.72], [-5.5, 0.65, 8.38], [-8.03, 5.86, 8.91], [-7.06, 2.47, 8.99], [-5.43, 4.14, 9.4], [-6.47, 3.3, 9.99], [-8.64, 4.97, 10.03], [-7.5, 4.14, 10.62], [-5.84, 2.51, 11.07], [-4.93, 5.83, 11.15], [-7.58, 0.82, 11.57], [-8.62, 0.0, 12.19], [-6.46, 1.67, 12.18], [-5.35, 0.82, 12.81], [-8.0, 5.83, 13.23], [-7.08, 2.51, 13.3], [-5.42, 4.14, 13.73], [-6.46, 3.32, 14.35], [-8.62, 4.99, 14.35], [-7.5, 4.14, 14.96], [-5.84, 2.51, 15.39], [-4.93, 5.83, 15.46], [-7.58, 0.82, 15.88], [-8.62, 0.0, 16.5], [-6.46, 1.66, 16.5], [-5.35, 0.82, 17.12], [-8.0, 5.83, 17.54], [-7.08, 2.51, 17.61], [-5.42, 4.14, 18.03], [-6.46, 3.32, 18.65], [-8.62, 4.99, 18.65], [-7.5, 4.14, 19.27], [-5.84, 2.51, 19.7], [-4.93, 5.83, 19.77], [-7.58, 0.82, 20.19], [-8.62, 0.0, 20.79], [-6.46, 1.66, 20.81], [-5.35, 0.81, 21.44], [-7.98, 5.83, 21.85], [-7.08, 2.5, 21.94], [-5.42, 4.14, 22.39], [-6.46, 3.29, 22.99], [-8.59, 4.96, 22.94], [-7.5, 4.13, 23.6], [-5.87, 2.47, 24.03], [-4.88, 5.84, 24.11], [-7.43, 0.63, 24.62], [-8.71, 0.24, 24.8], [-6.47, 1.75, 25.26], [-5.23, 0.88, 25.72], [-7.07, 2.53, 26.33], [-1.54, 2.58, 6.69], [-3.38, 0.88, 7.29], [-4.22, 0.28, 8.18], [-2.15, 1.77, 7.72], [-1.19, 0.65, 8.38], [-3.72, 5.86, 8.91], [-2.75, 2.47, 8.99], [-1.12, 4.14, 9.4], [-2.16, 3.3, 9.99], [-4.33, 4.97, 10.03], [-3.19, 4.14, 10.62], [-1.53, 2.51, 11.07], [-0.62, 5.83, 11.15], [-3.27, 0.82, 11.57], [-4.31, 0.0, 12.19], [-2.15, 1.67, 12.18], [-1.04, 0.82, 12.81], [-3.69, 5.83, 13.23], [-2.77, 2.51, 13.3], [-1.11, 4.14, 13.73], [-2.15, 3.32, 14.35], [-4.31, 4.99, 14.35], [-3.2, 4.14, 14.96], [-1.53, 2.51, 15.39], [-0.62, 5.83, 15.46], [-3.27, 0.82, 15.88], [-4.31, 0.0, 16.5], [-2.15, 1.66, 16.5], [-1.04, 0.82, 17.12], [-3.69, 5.83, 17.54], [-2.77, 2.51, 17.61], [-1.11, 4.14, 18.03], [-2.15, 3.32, 18.65], [-4.31, 4.99, 18.65], [-3.2, 4.14, 19.27], [-1.53, 2.51, 19.7], [-0.62, 5.83, 19.77], [-3.27, 0.82, 20.19], [-4.31, 0.0, 20.79], [-2.15, 1.66, 20.8], [-1.04, 0.81, 21.44], [-3.68, 5.83, 21.86], [-2.78, 2.48, 21.95], [-1.11, 4.11, 22.36], [-2.15, 3.29, 22.98], [-4.28, 4.97, 22.95], [-3.18, 4.14, 23.61], [-1.55, 2.48, 24.04], [-0.6, 5.81, 24.08], [-3.1, 0.65, 24.64], [-4.39, 0.26, 24.83], [-2.11, 1.73, 25.26], [-0.88, 0.84, 25.69], [-2.65, 2.51, 26.38], [-10.15, 2.58, 6.69], [-12.0, 0.88, 7.29], [-12.84, 0.28, 8.18], [-10.76, 1.77, 7.72], [-9.81, 0.65, 8.38], [-12.34, 5.86, 8.91], [-11.37, 2.47, 8.99], [-9.74, 4.14, 9.4], [-10.78, 3.3, 9.99], [-0.02, 4.97, 10.03], [-11.81, 4.14, 10.62], [-10.15, 2.51, 11.07], [-9.24, 5.83, 11.15], [-11.89, 0.82, 11.57], [-0.0, 0.0, 12.19], [-10.77, 1.67, 12.18], [-9.66, 0.82, 12.81], [-12.31, 5.83, 13.23], [-11.39, 2.51, 13.3], [-9.73, 4.14, 13.73], [-10.77, 3.32, 14.35], [-12.93, 4.99, 14.35], [-11.81, 4.14, 14.96], [-10.15, 2.51, 15.39], [-9.24, 5.83, 15.46], [-11.88, 0.82, 15.88], [0.0, 0.0, 16.5], [-10.77, 1.66, 16.5], [-9.66, 0.82, 17.12], [-12.31, 5.83, 17.54], [-11.39, 2.51, 17.61], [-9.73, 4.14, 18.03], [-10.77, 3.32, 18.65], [0.0, 4.99, 18.65], [-11.81, 4.14, 19.27], [-10.15, 2.51, 19.7], [-9.24, 5.83, 19.77], [-11.88, 0.82, 20.19], [-0.0, 0.0, 20.78], [-10.77, 1.66, 20.8], [-9.66, 0.81, 21.44], [-12.3, 5.82, 21.84], [-11.39, 2.5, 21.93], [-9.73, 4.14, 22.35], [-10.77, 3.3, 22.96], [-12.9, 4.95, 22.92], [-11.8, 4.14, 23.59], [-10.16, 2.48, 23.99], [-9.21, 5.83, 24.09], [-11.73, 0.63, 24.5], [-0.07, 0.22, 24.76], [-10.8, 1.74, 25.19], [-9.57, 0.87, 25.67], [-11.46, 2.49, 26.25], [-8.28, 2.29, 39.39], [-3.1, 5.61, 39.39], [-4.56, 2.29, 38.27], [-6.83, 5.61, 38.27], [-2.46, 0.63, 37.16], [-2.46, 3.96, 37.16], [-6.76, 2.29, 36.26], [-4.62, 5.62, 36.26], [-3.49, 2.29, 35.03], [-7.9, 5.61, 35.03], [-8.0, 2.29, 32.9], [-3.43, 5.62, 32.97], [-4.55, 2.29, 31.49], [-6.81, 5.62, 31.67], [-2.37, 0.58, 30.84], [-2.37, 4.01, 30.84], [-7.12, 2.29, 29.56], [-4.49, 5.62, 29.71], [-3.55, 2.3, 28.88], [-8.34, 5.61, 28.56], [-1.82, 2.29, 39.39], [-9.57, 5.61, 39.39], [-11.02, 2.29, 38.27], [-0.37, 5.61, 38.27], [-8.93, 0.63, 37.16], [-8.93, 3.96, 37.16], [-0.3, 2.29, 36.26], [-11.09, 5.62, 36.26], [-9.95, 2.29, 35.03], [-1.44, 5.61, 35.03], [-1.42, 2.29, 33.0], [-9.97, 5.62, 33.01], [-11.17, 2.29, 31.73], [-0.2, 5.62, 31.74], [-9.03, 0.59, 30.81], [-9.03, 4.0, 30.81], [-0.3, 2.29, 29.74], [-11.1, 5.62, 29.66], [-9.67, 2.31, 28.59], [-1.81, 5.61, 28.54]], "relaxed_positions_A": [[-5.85, 2.58, 6.69], [-7.69, 0.88, 7.29], [-8.53, 0.28, 8.18], [-6.46, 1.77, 7.72], [-5.5, 0.65, 8.38], [-8.03, 5.86, 8.91], [-7.06, 2.47, 8.99], [-5.43, 4.14, 9.4], [-6.47, 3.3, 9.99], [-8.64, 4.97, 10.03], [-7.5, 4.14, 10.62], [-5.84, 2.51, 11.07], [-4.93, 5.83, 11.15], [-7.58, 0.82, 11.57], [-8.62, 0.0, 12.19], [-6.46, 1.67, 12.18], [-5.35, 0.82, 12.81], [-8.0, 5.83, 13.23], [-7.08, 2.51, 13.3], [-5.42, 4.14, 13.73], [-6.46, 3.32, 14.35], [-8.62, 4.99, 14.35], [-7.5, 4.14, 14.96], [-5.84, 2.51, 15.39], [-4.93, 5.83, 15.46], [-7.58, 0.82, 15.88], [-8.62, 0.0, 16.5], [-6.46, 1.66, 16.5], [-5.35, 0.82, 17.12], [-8.0, 5.83, 17.54], [-7.08, 2.51, 17.61], [-5.42, 4.14, 18.03], [-6.46, 3.32, 18.65], [-8.62, 4.99, 18.65], [-7.5, 4.14, 19.27], [-5.84, 2.51, 19.7], [-4.93, 5.83, 19.77], [-7.58, 0.82, 20.19], [-8.62, 0.0, 20.81], [-6.46, 1.67, 20.82], [-5.35, 0.82, 21.43], [-7.99, 5.84, 21.86], [-7.09, 2.52, 21.92], [-5.42, 4.14, 22.39], [-6.46, 3.29, 23.01], [-8.59, 4.98, 22.97], [-7.49, 4.14, 23.6], [-5.86, 2.44, 23.99], [-4.87, 5.85, 24.11], [-7.4, 0.6, 24.66], [-8.69, 0.25, 24.85], [-6.45, 1.75, 25.27], [-5.19, 0.9, 25.72], [-7.06, 2.59, 26.29], [-1.54, 2.58, 6.69], [-3.38, 0.88, 7.29], [-4.22, 0.28, 8.18], [-2.15, 1.77, 7.72], [-1.19, 0.65, 8.38], [-3.72, 5.86, 8.91], [-2.75, 2.47, 8.99], [-1.12, 4.14, 9.4], [-2.16, 3.3, 9.99], [-4.33, 4.97, 10.03], [-3.19, 4.14, 10.62], [-1.53, 2.51, 11.07], [-0.62, 5.83, 11.15], [-3.27, 0.82, 11.57], [-4.31, 0.0, 12.19], [-2.15, 1.67, 12.18], [-1.04, 0.82, 12.81], [-3.69, 5.83, 13.23], [-2.77, 2.51, 13.3], [-1.11, 4.14, 13.73], [-2.15, 3.32, 14.35], [-4.31, 4.99, 14.35], [-3.2, 4.14, 14.96], [-1.53, 2.51, 15.39], [-0.62, 5.83, 15.46], [-3.27, 0.82, 15.88], [-4.31, 0.0, 16.5], [-2.15, 1.66, 16.5], [-1.04, 0.82, 17.12], [-3.69, 5.83, 17.54], [-2.77, 2.51, 17.61], [-1.11, 4.14, 18.03], [-2.15, 3.32, 18.65], [-4.31, 4.99, 18.65], [-3.2, 4.14, 19.27], [-1.53, 2.51, 19.7], [-0.62, 5.83, 19.77], [-3.27, 0.82, 20.19], [-4.31, 0.0, 20.81], [-2.16, 1.67, 20.81], [-1.04, 0.82, 21.43], [-3.69, 5.83, 21.86], [-2.79, 2.51, 21.92], [-1.11, 4.14, 22.35], [-2.14, 3.3, 22.99], [-4.28, 4.97, 22.97], [-3.17, 4.14, 23.6], [-1.53, 2.46, 23.97], [-0.6, 5.83, 24.08], [-3.08, 0.63, 24.61], [-4.36, 0.27, 24.84], [-2.11, 1.76, 25.24], [-0.88, 0.89, 25.67], [-2.71, 2.59, 26.26], [-10.15, 2.58, 6.69], [-12.0, 0.88, 7.29], [-12.84, 0.28, 8.18], [-10.76, 1.77, 7.72], [-9.81, 0.65, 8.38], [-12.34, 5.86, 8.91], [-11.37, 2.47, 8.99], [-9.74, 4.14, 9.4], [-10.78, 3.3, 9.99], [-0.02, 4.97, 10.03], [-11.81, 4.14, 10.62], [-10.15, 2.51, 11.07], [-9.24, 5.83, 11.15], [-11.89, 0.82, 11.57], [-0.0, 0.0, 12.19], [-10.77, 1.67, 12.18], [-9.66, 0.82, 12.81], [-12.31, 5.83, 13.23], [-11.39, 2.51, 13.3], [-9.73, 4.14, 13.73], [-10.77, 3.32, 14.35], [-12.93, 4.99, 14.35], [-11.81, 4.14, 14.96], [-10.15, 2.51, 15.39], [-9.24, 5.83, 15.46], [-11.88, 0.82, 15.88], [0.0, 0.0, 16.5], [-10.77, 1.66, 16.5], [-9.66, 0.82, 17.12], [-12.31, 5.83, 17.54], [-11.39, 2.51, 17.61], [-9.73, 4.14, 18.03], [-10.77, 3.32, 18.65], [0.0, 4.99, 18.65], [-11.81, 4.14, 19.27], [-10.15, 2.51, 19.7], [-9.24, 5.83, 19.77], [-11.88, 0.82, 20.19], [-0.0, 0.0, 20.8], [-10.77, 1.67, 20.81], [-9.66, 0.82, 21.43], [-12.3, 5.83, 21.84], [-11.4, 2.53, 21.91], [-9.73, 4.16, 22.36], [-10.76, 3.31, 22.98], [-12.9, 4.96, 22.95], [-11.8, 4.14, 23.59], [-10.16, 2.46, 23.95], [-9.2, 5.84, 24.11], [-11.7, 0.59, 24.53], [-0.06, 0.24, 24.79], [-10.79, 1.75, 25.2], [-9.55, 0.92, 25.68], [-11.49, 2.56, 26.17], [-8.32, 2.32, 39.63], [-3.14, 5.64, 39.63], [-4.59, 2.32, 38.51], [-6.86, 5.64, 38.51], [-2.49, 0.66, 37.4], [-2.5, 3.98, 37.4], [-6.8, 2.32, 36.5], [-4.66, 5.64, 36.5], [-3.52, 2.32, 35.27], [-7.93, 5.64, 35.27], [-8.01, 2.32, 33.06], [-3.43, 5.64, 33.12], [-4.6, 2.31, 31.68], [-6.8, 5.65, 31.82], [-2.4, 0.61, 30.99], [-2.41, 4.02, 30.99], [-7.09, 2.32, 29.67], [-4.53, 5.64, 29.87], [-3.54, 2.31, 29.07], [-8.34, 5.65, 28.65], [-1.85, 2.32, 39.63], [-9.6, 5.64, 39.63], [-11.06, 2.32, 38.51], [-0.4, 5.64, 38.51], [-8.96, 0.66, 37.4], [-8.96, 3.98, 37.4], [-0.33, 2.32, 36.5], [-11.12, 5.64, 36.5], [-9.98, 2.32, 35.27], [-1.47, 5.64, 35.27], [-1.49, 2.31, 33.16], [-9.93, 5.65, 33.13], [-11.13, 2.32, 31.9], [-0.24, 5.64, 31.89], [-9.0, 0.64, 30.93], [-9.0, 4.01, 30.93], [-0.32, 2.31, 29.94], [-11.09, 5.65, 29.84], [-9.7, 2.34, 28.76], [-1.82, 5.64, 28.67]], "largest_force_eV_per_A": 0.027}, "notes_on_the_results": {"warnings": ["BPO₄'s bare levels, and so the dipole, are those of its partly filled plane, and may be far from a real surface's. So may the line-up, where the crystals hardly bond."]}, "run_times": ["structure search with the learned potential PET-MAD and D3 (202 atoms): 681 s on 16 vCPUs (AMD EPYC).", "r²SCAN+rVV10 potentials and edges of a bulk crystal in our DFT code (6 atoms): 7 s on 16 vCPUs (AMD EPYC).", "HSE06 band edges of a bulk crystal in our DFT code (6 atoms): 7 s on 16 vCPUs (AMD EPYC).", "r²SCAN+rVV10 relaxation of a slab in our DFT code, 3 runs (40 to 202 atoms): 103 to 913 s each on 16 vCPUs (Intel Xeon).", "r²SCAN+rVV10 single point of a slab in our DFT code (202 atoms): 416 s on 60 vCPUs (AMD EPYC).", "r²SCAN+rVV10 single point of a slab in our DFT code, 2 runs (40 to 162 atoms): 104 to 425 s each on 16 vCPUs (Intel Xeon)."]}